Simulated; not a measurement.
{"formula": "PdAl5", "space_group": "I4/mcm", "property": "Bader charges", "method": {"name": "r²SCAN, with Bader's analysis of the density", "program": "our DFT code", "known_error": "In our tests on over 100 crystals, our DFT code's and VASP's mean charges of an element differed by 0.01 e in the median, and by about 0.3 e at most, in perchlorates, where our DFT code's match a calculation with all the electrons."}, "notes": ["Sites are numbered by element in the order of the structure's list, and are given only where an element's atoms differ by 0.05 e or more.", "A Bader charge is not an oxidation state: in a salt it's usually smaller, and in an alloy it also counts how the atoms share the space.", "Our own script averages the atoms' charges, and gives any maximum of the density on a bond between two like atoms of a non-metal or metalloid to those atoms.", "Electrons between the atoms, as in an electride, count as an atom's unless the density has a maximum there."], "values": {"mean_charges_e": {"Pd": -4.01, "Al": 0.8}, "charges_of_unlike_sites_e": {"Al1": 1.14, "Al2": 0.72}, "mean_basin_volumes_Å3": {"Pd": 32.9, "Al": 13.6}}, "structure": {"cell": {"a": 6.351, "c": 9.989}, "sites": [["Pd", "4a", 0, 0, 0.25], ["Al", "4c", 0, 0, 0], ["Al", "16l", 0.1496, 0.6496, 0.1414]], "relaxed_in": "r²SCAN", "starting_structure": "a guess, made by putting other elements into a known structure and scaling its cell"}, "ground_state": {"method": "r²SCAN", "program": "our DFT code", "energy_above_hull_meV_per_atom": 30, "magnetic_order": "none"}, "run_times": {"this_property": ["Our DFT code, r²SCAN single point with Bader charges (12 atoms, 432 k-points): 47 s on 4 vCPUs (AMD EPYC)."]}}